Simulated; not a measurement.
{"formula": "TiMn2Rh3", "space_group": "Cmmm", "property": "Bader charges", "method": {"name": "r²SCAN, with Bader's analysis of the density", "program": "our DFT code", "known_error": "In our tests on over 100 crystals, our DFT code's and VASP's mean charges of an element differed by 0.01 e in the median, and by about 0.3 e at most, in perchlorates, where our DFT code's match a calculation with all the electrons."}, "notes": ["A Bader charge is not an oxidation state: in a salt it's usually smaller, and in an alloy it also counts how the atoms share the space.", "Our own script averages the atoms' charges, and gives any maximum of the density on a bond between two like atoms of a non-metal or metalloid to those atoms.", "Electrons between the atoms, as in an electride, count as an atom's unless the density has a maximum there.", "The remaining notes are on the crystal's structure and ground state.", "r²SCAN can give a metal moments that are too large, or that the real one lacks, and can choose the wrong order.", "r²SCAN's large moments on Mn made several metals' volumes over 5% too large in our tests."], "values": {"mean_charges_e": {"Ti": 1.54, "Mn": 0.77, "Rh": -1.03}, "mean_basin_volumes_Å3": {"Ti": 9.0, "Mn": 10.8, "Rh": 18.3}}, "structure": {"cell": {"a": 4.328, "b": 12.947, "c": 6.114}, "sites": [["Ti", "4i", 0, 0.3374, 0], ["Mn", "2a", 0, 0, 0], ["Mn", "2d", 0, 0, 0.5], ["Mn", "4j", 0, 0.3332, 0.5], ["Rh", "4l", 0, 0.5, 0.2478], ["Rh", "8n", 0, 0.169, 0.2426]], "relaxed_in": "r²SCAN", "starting_structure": "a guess, made by putting other elements into another crystal's structure, and relaxing or resizing it with learned potentials"}, "ground_state": {"method": "r²SCAN", "program": "our DFT code", "energy_above_hull_meV_per_atom": 0, "magnetic_order": "ferromagnetic"}, "run_times": {"this_property": ["Our DFT code, r²SCAN single point with Bader charges (12 atoms, 540 k-points, spin-polarised): 49 s on 16 vCPUs (Intel Xeon)."]}}